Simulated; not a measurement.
{"title": "Ordered monolayers of R–COOH (R = undec-10-enyl) on bare rutile TiO₂(110)", "method": "Plane-wave PAW DFT in VASP 6.6.1, at 0 K with no vibrations. rev-vdW-DF2 relaxed the structures, and r²SCAN+rVV10, optB88-vdW and BEEF-vdW are single points on those. The three vdW-DFs use VASP's recommended PAW datasets at 500 eV, and r²SCAN+rVV10 harder ones at 600 eV. The single points have real-space projectors, a dipole correction and on a metal a finer mesh of k-points than the relaxations. Smearing is Gaussian, of 0.15 eV on a metal and otherwise 0.03, and energies are extrapolated to none. At each density, rigid molecules with extended chains were packed from random starts, the learned potential PET-MAD-S with D3 relaxed and varied the best of those, and DFT relaxed the lowest few. The free molecule is the lowest of up to four conformers, with its chain extended. A second search on the potential began from the lowest arrangements of the heads and their protons that it had found with ethyl tails.", "known_errors": "This kind of calculation missed our marks against measured monolayers, each of which was compared at its measured density, or else at the one with the lowest energy per molecule. For 33 layers the change of work function was off by 0.5 to 0.6 eV (69 to 87%, by the functional), mostly too negative, which is about as poor as guessing one value. Only 8 of those were measured from a clean face, and there rev-vdW-DF2 was off by 0.4 eV (56%). The tilts of 22 were off by 23° (109%), mostly too large. The thicknesses of 13 were off by 18%, and the densities of 18 by 19%, both mostly too small. The energies are unchecked. A second, harder search of 55 random layers found a packing over 0.1 eV lower for 3 of them, by up to 0.3 eV (16%). It moved their changes of work function, which depend strongly on the packing, by about 0.14 eV (12%) on average, and by up to 1.6 eV. Finer k-points moved 16 layers' energies by at most 0.02 eV (0.3% on average). The layer is a perfect crystal with at most three molecules in its cell, on a flat face. So small a cell can space the heads unevenly, which overstates a layer's crowding. A real layer has disordered chains, domains and pinholes, and may rebuild the face, as thiolates do on Cu, Ag and Au by binding adatoms. The search started from the stated form of the head, with acidic protons free to move, so another form may be lower. No barrier to forming the layer, or to its falling apart, was calculated. The energies leave out the entropy that a gas loses on binding, and any solvent, so they don't by themselves say which density forms. ", "face": {"name": "bare rutile TiO₂(110)", "made": "The slab was cut from the bulk crystal, with 3 trilayers, of which the lowest is held. Its back has split water, which stands in for the crystal below. It keeps the lattice constants of r²SCAN+rVV10, and was relaxed again in each layer's own cell.", "caveat": "Binding on this face swings with the number of layers. On the bare slab, split water is bound about 0.1 eV (8%) more strongly than the mean for six and seven layers, and NH₃ within 2% of it. The slab's highest filled level lies in its lower half, about 0.3 eV inside the upper half's gap."}, "molecule": {"formula": "C₁₂H₂₂O₂", "smiles": "OC(=O)CCCCCCCCCC=C", "R": "undec-10-enyl"}, "equation": "R–COOH → RCOO* + H*", "notation": "* marks what is on the face, and a negative energy is downhill from the clean face and the gas. The H* is on one of the face's anions. A tilt is from the face's normal, and the thickness runs from the clean face's highest atom to each molecule's highest, both other than H, and is averaged over the cell's molecules. The change of work function is that of the vacuum level over the face, against that under the slab. It leaves out band bending.", "layers": [{"molecules_per_nm²": 5.23, "area_per_molecule_Å²": 19.1, "molecules_in_the_cell": 2, "k_points": "3×3", "energy_of_the_equation_per_molecule_eV": {"rev-vdW-DF2": -2.12, "r²SCAN+rVV10": -2.26, "optB88-vdW": -2.6, "BEEF-vdW": -1.57}, "energy_per_area_in_rev-vdW-DF2_eV_per_nm²": -11.1, "change_of_work_function_eV": {"rev-vdW-DF2": -1.55, "r²SCAN+rVV10": -1.57, "optB88-vdW": -1.55, "BEEF-vdW": -1.48}, "tilt_of_each_tail_degrees": [27, 27], "thickness_Å": 14.5, "gauche_bonds_within_the_cell's_tails": 0, "each_molecule's_bonds_to_the_face_Å": ["none", "O–Ti 2.05, O–Ti 2.08"], "packings_relaxed_with_the_potential": 476, "DFT's_other_packings_above_it_eV_per_molecule": [0.15, 0.31], "notes_on_the_results": {"doubts": ["Not every molecule has a bond to the face, going by distances.", "Protons moved as it relaxed. In each cell the molecules have given 1 to the face, where by the equation they give 2. The values are of the relaxed structure."]}}, {"molecules_per_nm²": 3.49, "area_per_molecule_Å²": 28.7, "molecules_in_the_cell": 2, "k_points": "2×3", "energy_of_the_equation_per_molecule_eV": {"rev-vdW-DF2": -2.38, "r²SCAN+rVV10": -2.59, "optB88-vdW": -2.86, "BEEF-vdW": -1.84}, "energy_per_area_in_rev-vdW-DF2_eV_per_nm²": -8.3, "change_of_work_function_eV": {"rev-vdW-DF2": -1.42, "r²SCAN+rVV10": -1.46, "optB88-vdW": -1.42, "BEEF-vdW": -1.35}, "tilt_of_each_tail_degrees": [52, 53], "thickness_Å": 10.4, "gauche_bonds_within_the_cell's_tails": 0, "each_molecule's_bonds_to_the_face_Å": ["O–Ti 2.10", "O–Ti 2.08, O–Ti 2.11"], "packings_relaxed_with_the_potential": 476, "DFT's_other_packings_above_it_eV_per_molecule": [0.0, 0.02], "notes_on_the_results": {"doubts": ["Protons moved as it relaxed. In each cell the molecules have given 1 to the face, where by the equation they give 2. The values are of the relaxed structure."]}}, {"molecules_per_nm²": 2.61, "area_per_molecule_Å²": 38.3, "molecules_in_the_cell": 1, "k_points": "3×3", "energy_of_the_equation_per_molecule_eV": {"rev-vdW-DF2": -2.46, "r²SCAN+rVV10": -2.72, "optB88-vdW": -2.92, "BEEF-vdW": -1.9}, "energy_per_area_in_rev-vdW-DF2_eV_per_nm²": -6.4, "change_of_work_function_eV": {"rev-vdW-DF2": -1.41, "r²SCAN+rVV10": -1.45, "optB88-vdW": -1.4, "BEEF-vdW": -1.32}, "tilt_of_each_tail_degrees": [64], "thickness_Å": 8.0, "gauche_bonds_within_the_cell's_tails": 0, "each_molecule's_bonds_to_the_face_Å": ["O–Ti 2.05, O–Ti 2.10"], "packings_relaxed_with_the_potential": 235, "DFT's_other_packings_above_it_eV_per_molecule": [0.04, 0.05]}], "between_the_densities": {"molecules_per_nm²_with_the_lowest_energy_per_molecule": {"rev-vdW-DF2": 2.61, "r²SCAN+rVV10": 2.61, "optB88-vdW": 2.61, "BEEF-vdW": 2.61}, "one_density_is_within_0.05_eV_of_the_lowest_in_every_method": true, "energy_of_each_added_molecule_eV": {"from 2.61 to 3.49 per nm²": {"rev-vdW-DF2": -2.1, "r²SCAN+rVV10": -2.2, "optB88-vdW": -2.7, "BEEF-vdW": -1.7}, "from 3.49 to 5.23 per nm²": {"rev-vdW-DF2": -1.6, "r²SCAN+rVV10": -1.6, "optB88-vdW": -2.1, "BEEF-vdW": -1.0}}, "note": "An added molecule's energy is a small difference between two layers, which magnifies their errors several times."}, "structure_of_one_layer": {"molecules_per_nm²": 3.49, "cell_Å": [[-8.591, 1.743, 0.0], [1.449, -6.973, 0.0], [0.0, 0.0, 48.0]], "atoms_Å": ["O -8.49 1.58 1.39 held", "H -6.45 -4.73 1.00 held", "O -4.30 0.87 2.00 held", "H -3.32 -5.46 1.43 held", "Ti -4.76 -3.49 3.27 held", "Ti -1.66 -5.23 3.27 held", "O -1.94 0.15 3.27 held", "O -2.82 -3.64 3.27 held", "O -4.30 0.87 4.54 held", "O -8.57 1.73 5.32", "Ti -4.28 0.86 6.64", "Ti -3.54 -2.62 6.56", "O -2.39 -4.21 6.57", "O -0.88 -6.26 6.54", "O -8.58 1.74 7.89", "O -4.27 0.83 8.54", "Ti -8.57 1.75 9.77", "Ti -1.56 -5.21 9.88", "O -1.95 0.12 9.90", "O -2.78 -3.67 9.75", "O -4.32 0.90 11.17", "O -4.66 -3.65 1.39 held", "H -4.07 -2.98 1.00 held", "O -0.47 -4.36 2.00 held", "H -0.94 -3.72 1.43 held", "Ti -2.38 -1.74 3.27 held", "Ti 0.72 -3.49 3.27 held", "O -6.70 -3.33 3.27 held", "O -0.44 -1.90 3.27 held", "O -0.47 -4.36 4.54 held", "O -4.74 -3.50 5.31", "Ti -0.45 -4.37 6.61", "Ti -1.18 -0.88 6.54", "O -0.01 -2.47 6.56", "O -7.10 -2.78 6.54", "O -4.75 -3.49 7.86", "O -0.41 -4.39 8.54", "Ti -4.71 -3.53 9.78", "Ti -7.85 -1.78 10.00", "O -6.65 -3.34 9.91", "O -0.43 -1.89 9.93", "O -0.47 -4.36 11.09", "O -2.28 -1.90 1.39 held", "H -1.69 -1.24 1.00 held", "O -6.68 -0.87 2.00 held", "H -7.15 -0.23 1.43 held", "Ti 0.00 0.00 3.27 held", "Ti -5.49 0.00 3.27 held", "O -4.32 -1.59 3.27 held", "O -5.20 -5.38 3.27 held", "O -6.68 -0.87 4.54 held", "O -2.36 -1.75 5.31", "Ti -6.66 -0.89 6.59", "Ti -5.91 -4.37 6.52", "O -6.23 1.01 6.56", "O -4.72 -1.04 6.54", "O -2.36 -1.74 7.87", "O -6.67 -0.88 8.54", "Ti -2.34 -1.77 9.81", "Ti -5.49 -0.09 9.81", "O -4.30 -1.60 9.84", "O -5.18 -5.38 9.89", "O -6.65 -0.85 11.11", "O -7.73 0.17 13.13", "C -8.47 1.24 12.96", "O -8.62 1.83 11.87", "C -9.18 1.73 14.19", "C -9.25 3.25 14.35", "C -10.13 3.59 15.55", "C -10.21 5.07 15.90", "C -11.17 5.32 17.07", "C -11.24 6.77 17.54", "C -12.23 6.99 18.68", "C -12.30 8.45 19.13", "C -13.33 8.69 20.25", "C -13.43 10.13 20.63", "C -13.18 10.64 21.84", "H -8.72 1.25 15.07", "H -10.20 1.33 14.10", "H -9.65 3.71 13.43", "H -8.23 3.66 14.49", "H -11.16 3.21 15.35", "H -9.77 3.03 16.44", "H -9.20 5.45 16.16", "H -10.53 5.65 15.02", "H -10.87 4.68 17.93", "H -12.18 4.98 16.79", "H -11.52 7.42 16.69", "H -10.23 7.11 17.85", "H -11.95 6.36 19.55", "H -13.23 6.66 18.36", "H -12.56 9.09 18.26", "H -11.31 8.79 19.47", "H -13.07 8.08 21.13", "H -14.32 8.34 19.89", "H -13.72 10.82 19.82", "H -12.88 9.99 22.67", "H -13.25 11.71 22.05", "O -2.62 -1.99 11.86", "C -3.54 -2.65 12.45", "O -4.38 -3.43 11.86", "C -3.72 -2.43 13.93", "C -4.48 -1.11 14.14", "C -4.70 -0.74 15.61", "C -5.45 0.58 15.76", "C -5.71 0.99 17.21", "C -6.49 2.30 17.34", "C -6.82 2.68 18.78", "C -7.63 3.97 18.91", "C -7.97 4.32 20.37", "C -8.81 5.56 20.50", "C -8.50 6.64 21.22", "H -2.73 -2.39 14.42", "H -4.29 -3.27 14.36", "H -5.46 -1.18 13.63", "H -3.93 -0.30 13.63", "H -5.27 -1.55 16.11", "H -3.73 -0.69 16.13", "H -4.88 1.38 15.25", "H -6.41 0.51 15.22", "H -4.75 1.08 17.75", "H -6.27 0.18 17.73", "H -7.44 2.22 16.76", "H -5.92 3.12 16.86", "H -5.88 2.78 19.36", "H -7.38 1.85 19.26", "H -8.56 3.88 18.33", "H -7.06 4.81 18.46", "H -7.04 4.43 20.96", "H -8.52 3.47 20.81", "H -9.75 5.54 19.94", "H -7.57 6.70 21.79", "H -9.16 7.50 21.27", "H -4.81 1.54 11.73", "H -7.30 -0.20 12.24"]}, "run_times": ["rev-vdW-DF2 relaxation of a molecule in VASP, with the learned potential PET-MAD-S choosing the steps, 4 runs (36 atoms): 355 to 685 s each on 32 vCPUs (AMD EPYC, Intel Xeon).", "single points of a molecule in VASP, in rev-vdW-DF2, optB88-vdW, BEEF-vdW (36 atoms): 365 s on 32 vCPUs (AMD EPYC).", "single points of a molecule in VASP, in r²SCAN+rVV10 (36 atoms): 386 s on 32 vCPUs (AMD EPYC).", "search over packings with the learned potential PET-MAD-S and D3, 12 runs (64 to 135 atoms): 748 to 2,052 s each on 32 vCPUs (AMD EPYC, Intel Xeon).", "rev-vdW-DF2 relaxation in VASP, with the learned potential PET-MAD-S choosing the steps, 12 runs (63 to 135 atoms): 459 to 2,184 s each on 32 vCPUs (AMD EPYC, Intel Xeon).", "rev-vdW-DF2 relaxation in VASP, with the learned potential PET-MAD-S choosing the steps, 4 runs (42 atoms): 685 to 1,228 s each on 16 vCPUs (AMD EPYC).", "single points in VASP, in rev-vdW-DF2, optB88-vdW, BEEF-vdW, 4 runs (63 to 135 atoms): 504 to 1,760 s each on 32 vCPUs (AMD EPYC).", "single points in VASP, in r²SCAN+rVV10, 5 runs (42 to 135 atoms): 709 to 2,390 s each on 32 vCPUs (AMD EPYC).", "single points in VASP, in rev-vdW-DF2, with spin, 3 runs (78 to 135 atoms): 471 to 1,637 s each on 32 vCPUs (AMD EPYC, Intel Xeon).", "single points in VASP, in rev-vdW-DF2, optB88-vdW, BEEF-vdW (42 atoms): 888 s on 16 vCPUs (AMD EPYC).", "search over packings with the learned potential PET-MAD-S and D3, 6 runs (53 to 78 atoms): 231 to 558 s each on 16 vCPUs (AMD EPYC, Intel Xeon)."]}